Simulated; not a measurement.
{"property": "local vibrational modes of a defect", "host": "wurtzite AlN", "formula": "AlN", "defect": "an interstitial O", "symbol": "O_i", "charge": "-2", "space_group_of_the_host": "P6_3mc", "series": ["Local modes of an interstitial atom in wurtzite AlN", "Local modes of O_i in wurtzite AlN, by charge", "Local modes of O_i(-2) across hosts"], "method": "Every value is calculated by DFT, and not measured, in the plane-wave PAW program VASP 6.6.1, and is in the meta-GGA r²SCAN unless it's under another method's name. The cell has 72 sites, on the lattice of r²SCAN in our DFT code, with one mean-value k-point, a cutoff of 500 eV and the PAW files Al, N_GW_new and O_GW_new. Its charge has a uniform background, and its forces no correction for that. Each run began with a rough one in PBEsol, from neutral atoms, whose mismatch in charge can set off a BRMIX warning there. The form and spin that it starts from were the lowest at this charge in HSE06, in a search of many sites, shapes and spins in our DFT code, in which this charge is stable for some Fermi levels. That leaves out states whose carrier spreads into the host's bands. Such a search misses a lower form in about 4% of cases. r²SCAN relaxed that start, and moved the light atom (O#1) by ±0.02 Å along three axes. The other force constants began as the perfect supercell's in r²SCAN, with guessed springs for new bonds. Those that a local mode needs were then calculated, by further moves along it, until at least 95% of it lay along calculated moves. That analysis is by our own code. To compare methods, the screened hybrid HSE06 and the GGAs PBEsol and RPBE were each set to relax the defect in that cell, and to move one light atom there along its stiffest axis. All keep that one lattice. Each method's own would change its values. There is no dispersion term, spin–orbit coupling, temperature or zero-point expansion of the lattice.", "lab_check": "For modes of heavier atoms, r²SCAN passed a check against 45 measured lines in semiconductors, with none in an oxide. It found no mode for one. Its harmonic values of the rest were 2.0% off on average and 9% at worst, and its changes between defects in one host were 8% off, with the right sign in 269 of the 270 that were over 3%. HSE06 was about 2% off, and PBEsol and RPBE 3 to 4% too low. Over both H and heavier atoms, 45 isotope shifts were 4.6% off. Most of the measured lines were read in abstracts, reviews and tables, and no mode in a gap of the host's bands was among them.", "known_error": "In 95 defects in oxides, nitrides and other crystals with wide gaps, a cell of about twice this size changed local modes by 0.5% on average and 2.6% at most, but for one that relaxed otherwise. A 2×2×2 k-mesh changed those of about 120 defects by 0.2% on average and 3% at most. Harder PAW files at 950 eV changed 115 defects' modes by 0.5% on average and 7% at most. Moving every atom changed three defects' by at most 0.2%. A mode near a band's edge can count as local in one cell and not in another, and one can be missed if it's weakly localised, above all in a gap, or if it lies mostly on a displaced neighbour. Under 1,000 cm⁻¹ HSE06's values, which come from its forces, are now and then rough. ", "definitions": "A local mode here lies outside the perfect crystal's phonon bands (over 1% above their top, or in a gap and 2.5% clear of them), and has at least 30% of its kinetic energy on the light atoms and their neighbours. The defect's other atoms may have modes of their own, which are given apart, and only where they were calculated and lie over 2% above the bands. The point group is that of the atoms within about 3 Å of the defect, to 0.05 Å. Modes that it makes degenerate are given as one, at their mean, since the cell's shape and its k-points can split them, and can lower the point group too. Wavenumbers are harmonic unless they're called anharmonic, and are for each element's commonest isotope. Whether a mode shows in infrared absorption or Raman scattering isn't calculated. A light atom's force constants and own wavenumbers are with every other atom held, along its three principal axes, and aren't lines of a spectrum. Its quartiles are those of the wavenumbers among which its kinetic energy along that axis is shared once all atoms move. Inside the host's bands these are rough, since they rest mostly on the perfect crystal's force constants, and are no sharp lines. A small v is a vacancy.", "structure_in_r²SCAN": {"shape": "One O lies between the sites, with 3 Al at 1.79 Å and 1 N at 2.33 Å.", "point_group": "C3v", "atoms_Å": {"O#1": "0.000 0.000 0.000", "Al#2": "-1.436 0.817 -0.684", "Al#3": "1.429 0.824 -0.692", "Al#4": "-0.005 -1.653 -0.684"}, "largest_force_left_eV/Å": 0.006}, "electrons_in_r²SCAN": {"net_spin_μB": 0, "least_gap_within_one_spin_at_the_k_point_eV": 4.67, "energies_of_other_net_spins_above_it_unrelaxed_eV": {"2 μB": 4.99}}, "top_of_the_host's_phonon_bands_in_r²SCAN": "898 cm⁻¹, from the force constants of a perfect cell of 160 sites. Those lack the long-range field of the longest longitudinal optical waves, which may lie higher, or in a gap. Without that field a gap among the optical bands can also close, and a mode in it then isn't listed.", "local_modes": "In r²SCAN none was found about O#1, whose motion is shared among the host's own modes, or only weakly localised.", "modes_above_the_bands_on_the_defect's_other_atoms": [{"r²SCAN_wavenumber_cm⁻¹": 953, "atom_with_the_largest_share": "N (39%), 2.3 Å from the nearest light atom, with Al at 1.80 Å, Al at 1.90 Å, Al at 1.90 Å and Al at 2.00 Å"}, {"r²SCAN_wavenumber_cm⁻¹": 935, "atom_with_the_largest_share": "N (29%), 2.3 Å from the nearest light atom, with Al at 1.80 Å, Al at 1.90 Å, Al at 1.90 Å and Al at 2.00 Å"}, {"r²SCAN_wavenumber_cm⁻¹": 928, "atom_with_the_largest_share": "N (37%), 2.3 Å from the nearest light atom, with Al at 1.80 Å, Al at 1.90 Å, Al at 1.90 Å and Al at 2.00 Å"}], "light_atoms_in_r²SCAN": [{"atom": "O#1", "neighbours_Å": {"Al#2": 1.788, "Al#4": 1.789, "Al#3": 1.789}, "principal_axes": [{"axis": "-0.90 -0.44 0.00", "force_constant_eV/Å²": 27.4, "own_wavenumber_cm⁻¹": 683, "quartiles_cm⁻¹": [460, 690, 860]}, {"axis": "-0.44 0.90 0.00", "force_constant_eV/Å²": 26.7, "own_wavenumber_cm⁻¹": 673, "quartiles_cm⁻¹": [460, 680, 850]}, {"axis": "-0.01 0.00 1.00", "force_constant_eV/Å²": 15.8, "own_wavenumber_cm⁻¹": 518, "quartiles_cm⁻¹": [230, 470, 590]}]}], "own_wavenumber_of_O#1_along_its_stiffest_axis": {"by_method_cm⁻¹": {"r²SCAN": 683, "HSE06": 674, "PBEsol": 630, "RPBE": 629}, "methods'_range_as_%_of_their_mean": 8.1}, "bonds_by_method_Å": {"mean from O#1 to Al#2, Al#4 and Al#3": {"r²SCAN": 1.789, "HSE06": 1.791, "PBEsol": 1.819, "RPBE": 1.825}}, "host_crystal": {"primitive_cell_Å": ["3.1071 0.0000 0.0000", "-1.5536 2.6908 0.0000", "0.0000 0.0000 4.9789"], "supercell_matrices": {"72 sites": [[-3, -1, -1], [3, 1, -1], [0, -3, 1]]}}, "run_times": ["r²SCAN relaxation, force constants and local modes, in VASP, in the small cell (73 atoms): 2,677 s on 16 vCPUs (AMD EPYC).", "HSE06 relaxation and displacements, in VASP, in the small cell (73 atoms): 549 s on 16 vCPUs (AMD EPYC).", "PBEsol relaxation and displacements, in VASP, in the small cell (73 atoms): 127 s on 16 vCPUs (Intel Xeon).", "RPBE relaxation and displacements, in VASP, in the small cell (73 atoms): 165 s on 16 vCPUs (AMD EPYC).", "r²SCAN single point at another spin, in VASP, in the small cell (73 atoms): 107 s on 16 vCPUs (AMD EPYC)."]}